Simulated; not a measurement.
{"formula": "Tl2In3At5", "space_group": "C2/m", "property": "Bader charges", "method": {"name": "r²SCAN+rVV10, with Bader's analysis of the density", "program": "our DFT code", "known_error": "In our tests on over 100 crystals, our DFT code's and VASP's mean charges of an element differed by 0.01 e in the median, and by about 0.3 e at most, in perchlorates, where our DFT code's match a calculation with all the electrons."}, "notes": ["A Bader charge is not an oxidation state: in a salt it's usually smaller, and in an alloy it also counts how the atoms share the space.", "Our own script averages the atoms' charges, and gives any maximum of the density on a bond between two like atoms of a non-metal or metalloid to those atoms.", "The values leave out spin–orbit coupling.", "The remaining notes are on the crystal's structure and ground state.", "Nearly all the compounds of At from which the hull is built are copies of like elements' compounds, so a missing competing phase is likelier than usual.", "Spin–orbit coupling, left out unless a result names it, is strong in At. In our r²SCAN tests it raised four astatides' formation energies by 0.2 eV per At atom, lowered KAtF₄'s by as much, and narrowed the astatides' gaps by up to 0.9 eV.", "The ground state's two gaps alone don't show whether spin–orbit coupling has inverted the bands.", "Without spin–orbit coupling, a narrow gap in r²SCAN+rVV10 of a compound of Sb, Te, Hg or Tl can be too wide as well as too narrow.", "With spin–orbit coupling a gap in r²SCAN+rVV10 is usually too narrow, unless the bands are inverted, so it needn't be nearer the real one than the gap without."], "values": {"mean_charges_e": {"Tl": 0.51, "In": 0.55, "At": -0.54}, "mean_basin_volumes_Å3": {"Tl": 34.1, "In": 32.6, "At": 52.9}}, "structure": {"cell": {"a": 16.444, "b": 4.959, "c": 12.122, "beta": 119.44}, "sites": [["Tl", "4i", 0.3986, 0, 0.6014], ["In", "2a", 0, 0, 0], ["In", "4i", 0.1967, 0, 0.7996], ["At", "2c", 0, 0, 0.5], ["At", "4i", 0.2012, 0, 0.2966], ["At", "4i", 0.3994, 0, 0.0974]], "relaxed_in": "r²SCAN+rVV10", "starting_structure": "a guess, made by putting other elements into another crystal's structure, with its cell estimated from like compounds, by learned potentials and a fit to DFT's volumes"}, "ground_state": {"method": "r²SCAN+rVV10", "program": "our DFT code", "energy_above_hull_meV_per_atom": 38, "magnetic_order": "none"}, "run_times": {"this_property": ["Our DFT code, r²SCAN+rVV10 single point with Bader charges (10 atoms, 108 k-points): 27 s on 16 vCPUs (Intel Xeon)."]}}